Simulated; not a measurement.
{"material": "P6₃mc ZnO(10-10) on Pnma Ca₂GeO₄(100)", "family": "junctions of semiconductors and insulators", "design": {"substrate": "Ca2GeO4", "film": "ZnO", "fit": 1}, "method": "One abrupt interface between two stoichiometric slabs in vacuum, at 0 K, with the film strained to the substrate. Indices are on the axes of each space group's standard setting. Each crystal was relaxed beforehand in r²SCAN+rVV10 in VASP. The learned potential PET-MAD ranked its faces and endings, and with D3 chose the arrangement, and but for magnetic metals and some other magnets set the film's thinning and inner displacements and each slab's far face, which DFT holds as they are. r²SCAN+rVV10 in our DFT code (PAW, 480 eV, dipole correction) relaxed up to 6 Å on each side of the interface, and the same atoms of each slab alone, for up to three pairs of endings. The values are those of the pair with the highest work of separation less the cost of its two cuts, which is the potential's less what the bare slabs gain in DFT. Band edges are those of the unstrained bulk crystals in HSE06, plus any spin–orbit shift from r²SCAN in VASP, lined up by the atoms' potentials in each slab's middle, and followed to the interface along any field there.", "check_against_measurements": {"summary": "The valence offsets were compared with published measurements on 103 pairs, whatever face was measured, and the conduction offsets on 40, many of them derived from measured gaps. They were 0.91 and 0.93 eV off (root mean square). Half of the valence offsets were within 0.38 eV, but 19 missed by over 1 eV, and the worst by 3.9 eV. Sorted afterwards, those with a face that is said to be made neutral by a partly filled plane, or with a warning of a field, did no better than predicting no change, and those with a gap of over 6 eV were about 1.2 eV off. The work and the dipole are unchecked. About a fifth of the library was added after this comparison: most of its magnets, ordered alloys and semimetals, every crystal of over 24 atoms, and those with Pr, Nd or a noble gas.", "properties": {"valence offset": {"bar": "missed, with a mean error in a change of 0.92 eV, against a bar of 0.35 and 1.76 for predicting no change", "least_change_taken_as_resolved": "0.95 eV"}, "conduction offset": {"bar": "missed, with a mean error in a change of 0.70 eV, against a bar of 0.35 and 1.42 for predicting no change", "least_change_taken_as_resolved": "0.95 eV"}}}, "warnings": ["Only those faces of Ca₂GeO₄ that have small cells were tried, so it may have one of lower energy.", "Nothing tests how far the two crystals would react in time, or whether this interface could be grown. Other faces, endings or oxygen contents can give very different values."], "substrate": {"formula": "Ca2GeO4", "space_group": "Pnma", "lattice_lengths_A": [11.354, 6.769, 5.237], "face": "(100)", "cells_in_the_ending": 1, "outer_planes_before_relaxing": "Ca, O₂ at 0.6 Å, GeO at 1.4 Å, O at 2.0 Å", "on_the_relaxed_bare_face": "each element's outermost atom lies at a depth of 0.0 Å for Ca, 0.4 Å for O and 1.1 Å for Ge", "hse06_gap_eV": 5.45, "r2scan_rvv10_gap_without_spin_orbit_coupling_eV": 4.23, "spin_orbit_coupling_included": true, "bare_ionisation_energy_eV": 5.59, "bare_electron_affinity_eV": 0.14}, "film": {"formula": "ZnO", "space_group": "P6_3mc", "lattice_lengths_A": [3.232, 3.232, 5.202], "face": "(10-10)", "cells_in_the_ending": 1, "outer_planes_before_relaxing": "ZnO, ZnO at 0.9 Å, ZnO at 2.8 Å", "on_the_relaxed_bare_face": "each element's outermost atom lies at a depth of 0.0 Å for O and 0.2 Å for Zn", "note": "The lattice lengths are the unstrained crystal's, and the bare levels the strained film's.", "hse06_gap_eV": 2.52, "r2scan_rvv10_gap_without_spin_orbit_coupling_eV": 1.19, "spin_orbit_coupling_included": true, "bare_ionisation_energy_eV": 6.86, "bare_electron_affinity_eV": 4.34}, "fit": "2 cells of ZnO(10-10) on 1 of Ca₂GeO₄(100), with [0001] along [001], in 35.5 Å² and 120 atoms; the film is strained by +4.7% and +0.7% in the plane and −3.3% along its normal", "values": {"valence_offset_eV": 0.84, "conduction_offset_eV": -2.09, "work_of_separation_J_per_m2": 1.62, "shortest_distance_across_A": 2.02, "interface_dipole_eV": 2.11, "alignment": "straddling (type I), with the lower conduction edge in ZnO and the higher valence edge in ZnO"}, "standard_errors": {}, "definitions": {"valence_offset_eV": "The film's valence edge less the substrate's.", "conduction_offset_eV": "The film's conduction edge less the substrate's.", "work_of_separation_J_per_m2": "The energy to part the interface into two relaxed slabs, with the film still strained.", "shortest_distance_across_A": "The shortest distance between an atom of the substrate and one of the film.", "interface_dipole_eV": "How far joining raises the film's levels against the substrate's, from where a common vacuum level puts them."}, "search": ["the learned potential PET-MAD, with D3's dispersion, relaxed 32 placings, and has a work of separation of 1.67 J/m² for this one", "Ca₂GeO₄ ends, before relaxing and in one cell of its face, in Ca, O₂ at 0.6 Å, GeO at 1.4 Å, O at 2.0 Å", "ZnO ends, before relaxing and in one cell of its face, in ZnO, ZnO at 0.9 Å, ZnO at 2.8 Å"], "other_endings": [], "bonding": "shortest distance across 2.02 Å (Zn–O, the film's atom first); contacts within 1.17 times their covalent radii and 0.7 Å of both atoms' shortest: Zn–O 5.6 per nm² at 2.02 Å, O–Ca 8.5 per nm² at 2.47–2.48 Å, Zn–Ca 2.8 per nm² at 2.65 Å", "structure": {"cell_A": [[5.237, 0.0, 0.0], [0.0, 6.769, 0.0], [0.0, 0.0, 56.0]], "symbols": "Ca O O Ge O O Ca Ca O O Ge O O Ca Ca O O Ge O O Ca Ca O O Ge O O Ca Ca O O Ge O O Ca Ca O O Ge O O Ca Ca O O Ge O O Ca Ca O O Ge O O Ca Zn O Zn O Zn O Zn O Zn O Zn O Zn O Zn O Zn O Zn O Zn O Zn O Zn O Zn O Zn O Zn O Zn O Zn O Zn O Zn O Zn O Zn O Zn O Zn O Zn O Zn O Zn O Zn O Zn O Zn O Zn O Zn O", "substrate_atoms": 56, "positions_from_the_learned_potential_A": [[2.79, 1.69, 6.69], [3.72, 3.6, 7.08], [3.72, 6.56, 7.08], [3.05, 5.08, 7.78], [1.34, 5.08, 7.98], [1.48, 1.69, 8.39], [0.05, 6.72, 8.89], [0.05, 3.43, 8.89], [3.82, 5.07, 9.41], [4.01, 1.69, 9.9], [2.27, 1.69, 10.02], [1.5, 3.08, 10.77], [1.5, 0.3, 10.77], [2.6, 5.08, 11.35], [5.2, 1.69, 12.03], [4.11, 3.68, 12.67], [4.11, 6.48, 12.67], [4.88, 5.08, 13.44], [1.39, 5.08, 13.48], [1.11, 1.69, 14.01], [2.62, 0.0, 14.54], [2.62, 3.38, 14.54], [4.13, 5.08, 15.07], [3.85, 1.69, 15.59], [0.36, 1.69, 15.63], [1.13, 3.09, 16.4], [1.13, 0.29, 16.4], [0.04, 5.08, 17.04], [2.66, 1.69, 17.71], [3.75, 3.68, 18.35], [3.75, 6.48, 18.35], [2.98, 5.08, 19.12], [1.23, 5.08, 19.16], [1.51, 1.69, 19.69], [0.0, 0.0, 20.22], [0.0, 3.38, 20.22], [3.73, 5.08, 20.74], [4.0, 1.69, 21.27], [2.26, 1.69, 21.31], [1.49, 3.09, 22.08], [1.49, 0.29, 22.08], [2.58, 5.08, 22.72], [5.22, 1.69, 23.41], [4.11, 3.68, 23.97], [4.12, 6.48, 23.97], [4.88, 5.08, 24.71], [1.38, 5.08, 24.81], [1.16, 1.69, 25.42], [2.65, 0.03, 25.88], [2.65, 3.36, 25.88], [4.08, 5.08, 26.31], [3.92, 1.7, 26.8], [0.39, 1.7, 27.03], [1.1, 3.18, 27.75], [1.1, 0.21, 27.75], [5.03, 5.08, 28.24], [4.41, 0.0, 49.06], [1.02, 0.0, 49.31], [1.63, 1.69, 48.65], [3.63, 1.69, 48.57], [4.28, 1.69, 46.64], [1.01, 1.69, 46.67], [1.62, 6.77, 45.88], [3.62, 0.0, 45.88], [4.26, 6.76, 44.01], [1.02, 6.77, 43.98], [1.64, 1.69, 43.16], [3.63, 1.69, 43.18], [4.26, 1.69, 41.3], [1.02, 1.69, 41.28], [1.64, 6.76, 40.45], [3.63, 6.77, 40.48], [4.26, 6.76, 38.6], [1.02, 6.77, 38.57], [1.64, 1.69, 37.75], [3.63, 1.69, 37.77], [4.26, 1.69, 35.89], [1.02, 1.69, 35.87], [1.64, 6.76, 35.04], [3.63, 6.77, 35.06], [4.28, 0.06, 33.21], [1.04, 6.77, 33.14], [1.64, 5.08, 32.3], [3.61, 5.08, 32.55], [4.36, 1.69, 30.36], [1.13, 1.69, 30.45], [1.88, 0.08, 29.61], [3.81, 6.66, 29.71], [4.41, 3.39, 49.06], [1.02, 3.39, 49.31], [1.63, 5.08, 48.65], [3.63, 5.08, 48.57], [4.28, 5.08, 46.64], [1.01, 5.08, 46.67], [1.62, 3.38, 45.88], [3.62, 3.38, 45.88], [4.26, 3.38, 44.01], [1.02, 3.38, 43.98], [1.64, 5.07, 43.16], [3.63, 5.08, 43.18], [4.26, 5.07, 41.3], [1.02, 5.07, 41.28], [1.64, 3.38, 40.45], [3.63, 3.38, 40.48], [4.26, 3.38, 38.6], [1.02, 3.38, 38.57], [1.64, 5.07, 37.75], [3.63, 5.08, 37.77], [4.26, 5.07, 35.89], [1.02, 5.07, 35.87], [1.64, 3.38, 35.04], [3.63, 3.38, 35.06], [4.28, 3.33, 33.21], [1.04, 3.38, 33.14], [1.7, 1.69, 32.33], [3.69, 1.69, 32.3], [4.29, 5.08, 30.78], [1.1, 5.08, 30.34], [1.88, 3.31, 29.61], [3.81, 3.49, 29.71]], "relaxed_positions_A": [[2.79, 1.69, 6.69], [3.72, 3.6, 7.08], [3.72, 6.56, 7.08], [3.05, 5.08, 7.78], [1.34, 5.08, 7.98], [1.48, 1.69, 8.39], [0.05, 6.72, 8.89], [0.05, 3.43, 8.89], [3.82, 5.07, 9.41], [4.01, 1.69, 9.9], [2.27, 1.69, 10.02], [1.5, 3.08, 10.77], [1.5, 0.3, 10.77], [2.6, 5.08, 11.35], [5.2, 1.69, 12.03], [4.11, 3.68, 12.67], [4.11, 6.48, 12.67], [4.88, 5.08, 13.44], [1.39, 5.08, 13.48], [1.11, 1.69, 14.01], [2.62, 0.0, 14.54], [2.62, 3.38, 14.54], [4.13, 5.08, 15.07], [3.85, 1.69, 15.59], [0.36, 1.69, 15.63], [1.13, 3.09, 16.4], [1.13, 0.29, 16.4], [0.04, 5.08, 17.04], [2.66, 1.69, 17.71], [3.75, 3.68, 18.35], [3.75, 6.48, 18.35], [2.98, 5.08, 19.12], [1.23, 5.08, 19.16], [1.51, 1.69, 19.69], [0.0, 0.0, 20.22], [0.0, 3.38, 20.22], [3.73, 5.08, 20.74], [4.0, 1.69, 21.27], [2.26, 1.69, 21.31], [1.49, 3.09, 22.08], [1.49, 0.29, 22.08], [2.58, 5.08, 22.72], [5.22, 1.69, 23.4], [4.11, 3.68, 23.98], [4.11, 6.48, 23.98], [4.88, 5.08, 24.72], [1.38, 5.08, 24.83], [1.16, 1.69, 25.42], [2.65, 0.03, 25.87], [2.65, 3.36, 25.87], [4.08, 5.08, 26.32], [3.92, 1.69, 26.81], [0.39, 1.69, 27.03], [1.1, 3.18, 27.75], [1.1, 0.21, 27.75], [5.03, 5.08, 28.24], [4.42, 0.0, 49.06], [1.03, 0.0, 49.31], [1.65, 1.69, 48.65], [3.64, 1.7, 48.58], [4.29, 1.69, 46.65], [1.02, 1.69, 46.68], [1.64, 6.77, 45.88], [3.63, 0.0, 45.89], [4.27, 6.77, 44.01], [1.03, 6.77, 43.99], [1.65, 1.69, 43.16], [3.65, 1.69, 43.18], [4.27, 1.69, 41.3], [1.03, 1.69, 41.28], [1.65, 6.77, 40.45], [3.65, 6.77, 40.48], [4.27, 6.77, 38.6], [1.03, 6.77, 38.58], [1.65, 1.69, 37.75], [3.65, 1.69, 37.77], [4.27, 1.69, 35.89], [1.03, 1.69, 35.87], [1.65, 6.77, 35.04], [3.65, 6.77, 35.07], [4.29, 0.06, 33.21], [1.04, 6.77, 33.15], [1.64, 5.08, 32.3], [3.62, 5.08, 32.56], [4.37, 1.69, 30.35], [1.13, 1.69, 30.45], [1.89, 0.08, 29.61], [3.81, 6.66, 29.71], [4.42, 3.39, 49.06], [1.03, 3.39, 49.31], [1.65, 5.08, 48.65], [3.64, 5.08, 48.58], [4.29, 5.08, 46.65], [1.02, 5.08, 46.68], [1.64, 3.38, 45.88], [3.63, 3.39, 45.89], [4.27, 3.38, 44.01], [1.03, 3.38, 43.99], [1.65, 5.07, 43.16], [3.65, 5.08, 43.18], [4.27, 5.08, 41.3], [1.03, 5.08, 41.28], [1.65, 3.38, 40.45], [3.65, 3.39, 40.48], [4.27, 3.38, 38.6], [1.03, 3.38, 38.58], [1.65, 5.07, 37.75], [3.65, 5.08, 37.77], [4.27, 5.08, 35.89], [1.03, 5.08, 35.87], [1.65, 3.38, 35.04], [3.65, 3.39, 35.07], [4.29, 3.33, 33.21], [1.04, 3.39, 33.15], [1.7, 1.69, 32.33], [3.69, 1.69, 32.3], [4.29, 5.08, 30.79], [1.09, 5.08, 30.34], [1.89, 3.3, 29.61], [3.81, 3.5, 29.71]], "largest_force_eV_per_A": 0.056}, "run_times": ["structure search with the learned potential PET-MAD and D3 (120 atoms): 226 s on 16 vCPUs (AMD EPYC).", "r²SCAN+rVV10 potentials and edges of a bulk crystal in our DFT code, 2 runs (4 to 28 atoms): 4 to 8 s each on 16 vCPUs (AMD EPYC).", "HSE06 band edges of a bulk crystal in our DFT code (28 atoms): 22 s on 60 vCPUs (AMD EPYC).", "HSE06 band edges of a bulk crystal in our DFT code (4 atoms): 13 s on 16 vCPUs (Intel Xeon).", "r²SCAN+rVV10 relaxation of a slab in our DFT code, 3 runs (56 to 120 atoms): 54 to 396 s each on 16 vCPUs (AMD EPYC, Intel Xeon).", "r²SCAN+rVV10 single point of a slab in our DFT code, 3 runs (56 to 120 atoms): 30 to 123 s each on 16 vCPUs (AMD EPYC)."]}